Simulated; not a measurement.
{"formula": "Zr2TiRh5", "space_group": "Pbam", "property": "plasma frequency and Fermi velocity", "method": {"name": "r²SCAN", "program": "The DFT code and BoltzTraP2 26.3.1", "known_error": "In our tests on 28 metals, its plasma frequencies missed the measured ones by 13% in the median and were mostly too high, most of all in the magnets Fe and FeSn, at 1.7 and 2.6 times the measured."}, "notes": ["BoltzTraP2 interpolated the bands from 2496 irreducible k-points. The sums over the Fermi surface are at 300 K, without spin–orbit coupling. The plasma frequency is Drude's, unscreened. All electrons are taken to have one mean free path λ, which isn't calculated. Correlations that make electrons heavier are left out."], "values": {"plasma_frequency_eV": 3.05, "rms_fermi_velocity_1e5_m_per_s": 3.53, "resistivity_times_mean_free_path_1e-16_ohm_m2": 20.9, "lowest_plasma_frequency_eV": 2.77, "highest_plasma_frequency_eV": 3.33, "resistivity_times_mean_free_path_along_best_axis_1e-16_ohm_m2": 19.3, "resistivity_times_mean_free_path_along_worst_axis_1e-16_ohm_m2": 23.7}, "structure": {"cell": {"a": 5.554, "b": 10.811, "c": 4.175}, "sites": [["Zr", "4g", 0.1621, 0.3557, 0], ["Ti", "2b", 0, 0, 0.5], ["Rh", "2d", 0, 0.5, 0.5], ["Rh", "4g", 0.1789, 0.1034, 0], ["Rh", "4h", 0.0905, 0.7607, 0.5]], "relaxed_in": "r²SCAN", "starting_structure": "a guess, made by putting other elements into another crystal's structure, and relaxing or resizing it with learned potentials"}, "ground_state": {"method": "r²SCAN", "program": "dft", "energy_above_hull_meV_per_atom": 0, "magnetic_order": "none"}, "notes_on_the_results": {"notes": ["The plasma frequency is 3.33 eV along a, 3.02 along c and 2.77 along b, with a root mean square of 3.05. On their own k-mesh, these sums have 0.45 states per eV and atom at the Fermi level.", "The resistivity times λ is 19.3 × 10⁻¹⁶ Ω m² along a, 20.2 along c and 23.7 along b, with a harmonic mean of 20.9."]}, "run_times": {"this_property": ["r²SCAN single point with band energies, 13 runs (16 atoms, 180 k-points): from 11 s (bands at 64 k-points) to 45 s (bands at 624 k-points) on 16 vCPUs, summing to 6.8 min.", "BoltzTraP2, band interpolation and Boltzmann transport, 5 runs (16 atoms, 9 bands): from 3 s (64 irreducible k-points) to 42 s (2,496 irreducible k-points) on 4 vCPUs (AMD EPYC), summing to 60 s.", "Together these used 1.9 vCPU-hours."]}}